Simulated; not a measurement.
{"property": "nucleation of a metal on a surface: a small cluster, flat against heaped", "metal": "Au", "atoms": 4, "substrate": "bare RuO₂(110)", "series": ["Au clusters on bare RuO₂(110), by the number of atoms", "Clusters of 4 atoms on bare RuO₂(110), by the metal", "Clusters of 4 Au atoms, by the substrate"], "slab": "The slab was cut from the bulk crystal, with 3 trilayers. The lowest is held at the bulk's places. Its cell has 108 atoms. This slab's lowest state is magnetic in r²SCAN+rVV10, and more weakly so in RPBE, which wasn't checked against a measurement.", "method": "Plane-wave PAW DFT, with a dipole correction, a 3×3 k-mesh and 0.15 eV of Gaussian smearing, from which the energies are extrapolated to none. PBEsol (cutoff 510 eV) chose the structures. r²SCAN+rVV10 (570 eV) and RPBE (510 eV) relaxed those again wherever they give a value, with no wider search. All are on r²SCAN+rVV10's lattice. In the DFT code each final energy had a search for lower electronic states with collinear spins, which doesn't try every magnetic order. There is no spin–orbit, zero-point or thermal term, and no vibrations were calculated. The free atom is in each method's lowest state, which needn't be the real atom's.", "search": "The learned potentials PET-MAD-S v1.6.0 and PET-OMat-S v1.0.0 (with D3) and a third one relaxed 450 random, grown and altered starts, and any that split or came within 4.3 Å of its periodic image was dropped. PBEsol at 450 eV on a 2×2 k-mesh shifted off Γ began to relax 19 of their low structures, and went on with 5, of which 2 had the full settings. A potential also chose some of the relaxations' steps, but every structure here ends on DFT's own forces (at most 0.06 eV/Å, or 0.08 in the other relaxed methods). In RPBE the lone adatom is a lower one, at another site or spin than the one that is printed, from a separate search for its diffusion in the same cell. The clusters had no such search, so that is left out of the agreement on the binding's sign.", "definitions": "A cluster is heaped if an atom sits on top of others, or stands over 1.2 Å above one and clearly further from the slab, so an upright one counts. Any other is called flat, and can be tilted, puckered or even three-dimensional. Either may be a saddle. One under which a bond of the slab has parted counts apart, as reacted. Reactions, alloying and defects weren't searched for. But for their difference, the energies are of the lower of flat and heaped, and a positive binding is a gain.", "known_errors": "This method missed our own marks against measurements. In r²SCAN+rVV10, dimers' binding on metals had a median error of 47% (0.09 eV; always guessing the measured median gives 34%), too strong in 6 of 14, with the right sign in 10 of 11 changes over 0.1 eV. Lone atoms' binding, nearly all on metals, had a median error of 26% (0.53 eV; always guessing the measured median gives 15%), too strong in 21 of 26, with the right sign in 48 of 62 changes over 0.1 eV. Whether the flat cluster of six is the lower gave the observed wetting in 50 of 59 pairs, and wrongly said 'wets' in 9 and 'does not wet' in 0, while guessing that metals alone are wetted gets 50. No nitride, silica or passivated face was among these. A search of twice the effort from another seed, on 25 random pairs of this sort, ended over 0.1 eV lower for 8 of 129 structures and as much higher for 1 (by at most 1.2 eV, or 11% of that one's binding against free atoms). It found 6 forms that the first hadn't, and missed 3. With a denser mesh (and a metal one layer thicker) or a wider sheet, the binding per atom of 12 clusters of four against free atoms moved by at most 0.09 eV (2%). Heaped less flat moved by at most 0.11 eV (10% of its mean size), but for one case whose new search missed the lowest heap, by 2.0 eV.", "doubts": ["Some of these results are doubtful; see the notes after them."], "energies_eV": {"heaped less flat, for the whole cluster (positive if flat is lower)": {"PBEsol": 0.28, "r²SCAN+rVV10": 0.35, "RPBE": -0.21}, "binding per atom, against lone adatoms": {"PBEsol": 0.97, "r²SCAN+rVV10": 1.02, "RPBE": 0.66}, "binding of the last atom, against a lone adatom": {"PBEsol": 1.19, "r²SCAN+rVV10": 1.36, "RPBE": 0.34}, "energy per atom over the bulk metal": {"PBEsol": 0.88, "r²SCAN+rVV10": 0.92, "RPBE": 0.65}, "binding per atom, against free atoms": {"PBEsol": 2.85, "r²SCAN+rVV10": 2.9, "RPBE": 1.81}, "binding against two clusters, of 2 and 2 atoms": {"PBEsol": 0.53, "r²SCAN+rVV10": 0.63, "RPBE": 0.29}}, "agreement_on_the_sign": {"heaped less flat, for the whole cluster (positive if flat is lower)": "the methods disagree", "binding per atom, against lone adatoms": "all 2 methods agree"}, "structures_in_PBEsol": {"surface_cell_ang": [[11.25, 0.0], [-4.16, 10.45]], "flat": {"shape": "planar", "raised_atoms": 0, "distances_between_neighbours_ang": [2.53, 2.53, 2.79, 2.8], "each_atom's_nearest_in_the_slab_ang": ["O 2.14", "O 2.14", "O 2.14", "O 2.14"], "heights_over_the_clean_slab's_highest_atom_but_H_ang": [1.26, 1.26, 1.26, 1.26], "largest_move_of_a_slab_atom_but_H_ang": 0.15, "bader_charge_e": 0.61, "atoms'_Hirshfeld_moments_muB": [0.0, 0.0, 0.0, 0.0], "moment_of_the_cell_muB": 3.5, "work_function_eV": 5.28, "binding_within_the_cluster_lifted_off_and_frozen_eV": 6.18, "binding_of_that_frozen_cluster_to_the_slab_eV": 5.22, "distance_to_its_periodic_image_ang": 7.5, "atoms_from_its_middle_ang": ["Au 0.45 -1.83 0.00", "Au -1.87 -0.26 0.00", "Au 1.87 0.26 0.00", "Au -0.45 1.83 0.00"], "nearest_slab_atoms_ang": ["O -3.01 -1.67 -1.14", "O -0.44 -3.41 -1.14", "O 0.44 3.41 -1.14", "O 3.01 1.67 -1.14", "Ru -1.29 0.88 -2.51", "Ru 1.29 -0.87 -2.51", "O 0.68 1.01 -2.54", "O -0.68 -1.01 -2.54", "O 3.26 -0.76 -2.44", "O -1.92 2.75 -2.44", "O 1.92 -2.75 -2.44", "O -3.26 0.76 -2.44", "Ru 1.77 2.61 -2.39", "Ru -1.77 -2.60 -2.39"]}, "heaped": {"shape": "three-dimensional", "raised_atoms": 1, "distances_between_neighbours_ang": [2.57, 2.61, 2.62, 2.72, 2.77], "each_atom's_nearest_in_the_slab_ang": ["O 2.05", "O 2.06", "O 2.08", "O 4.36"], "heights_over_the_clean_slab's_highest_atom_but_H_ang": [1.35, 1.3, 1.28, 3.04], "largest_move_of_a_slab_atom_but_H_ang": 0.25, "bader_charge_e": 0.63, "atoms'_Hirshfeld_moments_muB": [0.0, 0.0, 0.0, 0.0], "moment_of_the_cell_muB": 3.5, "work_function_eV": 4.92, "binding_within_the_cluster_lifted_off_and_frozen_eV": 6.43, "binding_of_that_frozen_cluster_to_the_slab_eV": 4.69, "distance_to_its_periodic_image_ang": 7.5, "atoms_from_its_middle_ang": ["Au 1.79 0.81 -0.40", "Au -1.99 0.01 -0.44", "Au 0.39 -1.41 -0.46", "Au -0.18 0.58 1.30"], "nearest_slab_atoms_ang": ["O 2.94 2.08 -1.52", "O -3.09 -1.21 -1.68", "O -0.45 -2.95 -1.58", "Ru 1.20 -0.47 -2.98", "O 0.57 1.40 -2.91", "Ru -1.39 1.26 -3.00", "O -0.77 -0.61 -3.02", "O 1.83 -2.34 -2.93", "O -3.36 1.17 -2.94", "O 3.17 -0.35 -2.89", "Ru 1.71 2.99 -2.84", "Ru -1.82 -2.21 -2.88"]}}, "lone_adatom": {"binding_against_the_free_atom_eV": {"PBEsol": 1.88, "r²SCAN+rVV10": 1.88, "RPBE": 1.15}, "in_PBEsol": {"each_atom's_nearest_in_the_slab_ang": ["O 2.18"], "heights_over_the_clean_slab's_highest_atom_but_H_ang": [1.18], "largest_move_of_a_slab_atom_but_H_ang": 0.23, "bader_charge_e": 0.11, "atoms'_Hirshfeld_moments_muB": [0.0], "moment_of_the_cell_muB": 4.6, "work_function_eV": 5.28}}, "free_atom's_unpaired_electrons": {"PBEsol": 1.0, "r²SCAN+rVV10": 1.0, "RPBE": 1.0}, "bulk_metal_cohesive_energy_eV": {"PBEsol": 3.73, "r²SCAN+rVV10": 3.82, "RPBE": 2.46}, "clean_slab_in_PBEsol": {"work_function_eV": 5.39}, "other_runs": "Those of the lone adatom, the clean slab and the other references are in this pair's record of two atoms, and each smaller cluster's in its own.", "notes_on_the_results": {"doubts": ["The clean slab is magnetic in PBEsol, r²SCAN+rVV10 and RPBE, which may be an artefact, and the energies there include whatever of that magnetism the metal quenches."]}, "run_times": ["relaxations with a learned potential, and not DFT, 5 runs (112 atoms): 1 to 22 s each on one shared H100.", "search for a cluster's structures on the learned potential PET-MAD-S v1.6.0 (112 atoms): 589 s on 8 vCPUs (AMD EPYC).", "search for a cluster's structures on the learned potential PET-OMat-S v1.0.0 (112 atoms): 556 s on 8 vCPUs (AMD EPYC).", "PBEsol points of a first look at a cluster, in the DFT code, 9 runs (112 atoms): 125 to 413 s each on 16 vCPUs (AMD EPYC, AMD EPYC 9755, Intel Xeon, Intel Xeon Platinum 8124M).", "PBEsol points of a first look at a cluster (first steps chosen on PET-OMat-S v1.0.0, corrected to them), in the DFT code, 5 runs (112 atoms): 154 to 276 s each on 16 vCPUs (AMD EPYC, AMD EPYC 9755, Intel Xeon, Intel Xeon 6975P-C).", "PBEsol points of a first look at a cluster (first steps chosen on PET-MAD-S v1.6.0, corrected to them), in the DFT code, 5 runs (112 atoms): 171 to 260 s each on 16 vCPUs (AMD EPYC, AMD EPYC 9755, Intel Xeon).", "PBEsol points that relax a cluster (first steps chosen on PET-MAD-S v1.6.0, corrected to them), in the DFT code, 2 runs (112 atoms): 238 to 313 s each on 16 vCPUs (AMD EPYC, Intel Xeon).", "PBEsol points that relax a cluster (first steps chosen on PET-OMat-S v1.0.0, corrected to them), in the DFT code (112 atoms): 186 s on 16 vCPUs (AMD EPYC).", "PBEsol points that relax a cluster, with the search for lower states (first steps chosen on PET-OMat-S v1.0.0, corrected to them), in the DFT code (112 atoms): 593 s on 32 vCPUs (Intel Xeon).", "PBEsol points that relax a cluster, with the search for lower states (first steps chosen on PET-MAD-S v1.6.0, corrected to them), in the DFT code (112 atoms): 1,694 s on 32 vCPUs (Intel Xeon).", "r²SCAN+rVV10 points that relax a cluster, with the search for lower states (first steps chosen on PET-OMat-S v1.0.0, corrected to them), in the DFT code (112 atoms): 755 s on 32 vCPUs (Intel Xeon).", "RPBE points that relax a cluster, with the search for lower states (first steps chosen on PET-OMat-S v1.0.0, corrected to them), in the DFT code (112 atoms): 529 s on 32 vCPUs (AMD EPYC).", "PBEsol single points of a cluster lifted off its slab, with the search for lower states, in the DFT code, 2 runs (4 atoms): 33 to 74 s each on 8 vCPUs (Intel Xeon).", "r²SCAN+rVV10 points that relax a cluster, with the search for lower states (first steps chosen on PET-MAD-S v1.6.0, corrected to them), in the DFT code (112 atoms): 742 s on 32 vCPUs (AMD EPYC).", "RPBE points that relax a cluster, with the search for lower states (first steps chosen on PET-MAD-S v1.6.0, corrected to them), in the DFT code (112 atoms): 773 s on 32 vCPUs (AMD EPYC)."]}